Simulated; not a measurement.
{"series": "S replaced by X (5.7 per nm², or 1/2 for each (1×1) cell of the unreconstructed face), on a monolayer of MoS₂", "what_changes": "the halogen X", "about": "These values are gathered from the members' own records, and the series may have further members that aren't given here. A pair of members is compared in the methods that have both. The methods disagree on it if two put it in opposite orders, each by more than any stated margin, and it's otherwise too close to tell if one is within that margin. Signs are counted likewise. A percentage is null where the mean size is within the margin. Agreement between methods doesn't show that they're right.", "quantities": [{"quantity": "the mean energy of S(surface) + HX(g) + 1/2 H₂(g) → X(surface) + H₂S(g), in eV", "methods_and_checks": ["r²SCAN+rVV10, on the lowest structures that a search on learned potentials and DFT's relaxations found. A mean or a change counts from the starting surface. RPBE, rev-vdW-DF2 and HSE06 are single points on the r²SCAN+rVV10 structures and lattice, and of those only rev-vdW-DF2 has dispersion. The cell keeps the untreated lattice, so a modified layer can be strained. Energies have no zero-point, thermal or spin–orbit terms, and none is a barrier. These values haven't been checked against measurements."], "members": [{"member": "F", "note": "Back bonds broken in the cell, besides those of the atoms that were exchanged: 8. Added atoms that lie beneath a neighbour: 0. New bonds among the surface's own atoms: 8 Mo–S. Its top atoms all lie about 1.7 Å to the side of the S atoms' starting places, and its shortest Mo–Mo distance is 2.70 Å, against 3.17 at first, so this is another phase of the sheet.", "r²SCAN+rVV10": 1.51, "RPBE": 1.51, "rev-vdW-DF2": 1.77, "HSE06": 1.67}, {"member": "Cl", "note": "Back bonds broken in the cell, besides those of the atoms that were exchanged: 8. Added atoms that lie beneath a neighbour: 0. New bonds among the surface's own atoms: 8 Mo–S. Its top atoms all lie about 1.7 Å to the side of the S atoms' starting places, and its shortest Mo–Mo distance is 2.68 Å, against 3.17 at first, so this is another phase of the sheet. Its own record lists a doubt.", "r²SCAN+rVV10": 1.48, "RPBE": 1.67, "rev-vdW-DF2": 1.61, "HSE06": 1.55}], "agreement": {"margin": 0.03, "all methods": {"on_each_member's_sign": {"agree": 2, "disagree": 0}, "on_each_pair's_order": {"agree": 0, "disagree": 1}}, "RPBE against r²SCAN+rVV10": {"on_each_member's_sign": {"agree": 2, "disagree": 0}, "on_each_pair's_order": {"agree": 0, "disagree": 0, "too_close_to_tell": 1}, "mean_difference": 0.095, "mean_absolute_difference_as_percent_of_the_mean_size": 6.4, "mean_absolute_difference_in_changes_between_members_as_percent_of_their_mean_size": 633.3}, "rev-vdW-DF2 against r²SCAN+rVV10": {"on_each_member's_sign": {"agree": 2, "disagree": 0}, "on_each_pair's_order": {"agree": 0, "disagree": 0, "too_close_to_tell": 1}, "mean_difference": 0.195, "mean_absolute_difference_as_percent_of_the_mean_size": 13.0, "mean_absolute_difference_in_changes_between_members_as_percent_of_their_mean_size": 433.3}, "HSE06 against r²SCAN+rVV10": {"on_each_member's_sign": {"agree": 2, "disagree": 0}, "on_each_pair's_order": {"agree": 0, "disagree": 0, "too_close_to_tell": 1}, "mean_difference": 0.115, "mean_absolute_difference_as_percent_of_the_mean_size": 7.7, "mean_absolute_difference_in_changes_between_members_as_percent_of_their_mean_size": 300.0}}}, {"quantity": "the rise of the vacuum level over the slab's inside, in eV", "methods_and_checks": ["r²SCAN+rVV10, on the lowest structures that a search on learned potentials and DFT's relaxations found. A mean or a change counts from the starting surface. RPBE, rev-vdW-DF2 and HSE06 are single points on the r²SCAN+rVV10 structures and lattice, and of those only rev-vdW-DF2 has dispersion. The cell keeps the untreated lattice, so a modified layer can be strained. Energies have no zero-point, thermal or spin–orbit terms, and none is a barrier. These values haven't been checked against measurements. A rebuilt layer's shift of levels depends on the structure that its search ended in, which all the methods share. In 76 such layers a second search moved it by a mean 22% (0.24 eV) in r²SCAN+rVV10, and by up to 2 eV, with a change of sign. It moved 78 plain overlayers' shifts by a mean 4%, and seven of those by 0.05 to 0.5 eV."], "members": [{"member": "F", "note": "Its top atoms all lie about 1.7 Å to the side of the S atoms' starting places, and its shortest Mo–Mo distance is 2.70 Å, against 3.17 at first, so this is another phase of the sheet.", "r²SCAN+rVV10": -0.22, "RPBE": -0.19, "rev-vdW-DF2": -0.2, "HSE06": -0.24}, {"member": "Cl", "note": "Its top atoms all lie about 1.7 Å to the side of the S atoms' starting places, and its shortest Mo–Mo distance is 2.68 Å, against 3.17 at first, so this is another phase of the sheet. Its own record lists a doubt.", "r²SCAN+rVV10": -0.66, "RPBE": -0.63, "rev-vdW-DF2": -0.62, "HSE06": -0.69}], "agreement": {"margin": 0.03, "all methods": {"on_each_member's_sign": {"agree": 2, "disagree": 0}, "on_each_pair's_order": {"agree": 1, "disagree": 0}}, "RPBE against r²SCAN+rVV10": {"on_each_member's_sign": {"agree": 2, "disagree": 0}, "on_each_pair's_order": {"agree": 1, "disagree": 0}, "mean_difference": 0.03, "mean_absolute_difference_as_percent_of_the_mean_size": 6.8, "mean_absolute_difference_in_changes_between_members_as_percent_of_their_mean_size": 0.0}, "rev-vdW-DF2 against r²SCAN+rVV10": {"on_each_member's_sign": {"agree": 2, "disagree": 0}, "on_each_pair's_order": {"agree": 1, "disagree": 0}, "mean_difference": 0.03, "mean_absolute_difference_as_percent_of_the_mean_size": 6.8, "mean_absolute_difference_in_changes_between_members_as_percent_of_their_mean_size": 4.5}, "HSE06 against r²SCAN+rVV10": {"on_each_member's_sign": {"agree": 2, "disagree": 0}, "on_each_pair's_order": {"agree": 1, "disagree": 0}, "mean_difference": -0.025, "mean_absolute_difference_as_percent_of_the_mean_size": 5.7, "mean_absolute_difference_in_changes_between_members_as_percent_of_their_mean_size": 2.3}}}]}